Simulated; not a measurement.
{"property": "how strain changes a point defect's energies", "host": "zinc-blende GaAs", "formula": "GaAs", "defect": "an interstitial Ir", "symbol": "Ir_i", "method": "Plane-wave PAW DFT, in a supercell of 256 sites with one k-point away from Γ, Gaussian smearing of 0.01 eV and no symmetry, at 0 K and without vibrations, dispersion or spin–orbit coupling. Each charge starts from its own lowest site, structure and spin, which a search of many sites, rebonded shapes and random moves had found in r²SCAN and HSE06, without strain. Other low shapes or spins were tried again here, and any that came lower was taken. HSE06 relaxed the atoms to 0.005 eV/Å without strain, and to 0.01 at each strain of the series. DD-r²SCAN and r²SCAN each moved the atoms again, without strain. Each method has its own lattice and elastic constants, and its cutoff's middle is 390 eV in HSE06, 570 eV in DD-r²SCAN and 570 eV in r²SCAN. DD-r²SCAN is a dielectric-dependent global hybrid on r²SCAN, whose 8.6% of exact exchange is the inverse of r²SCAN's optical permittivity. G₀W₀ gives only the slope of the host's gap, on r²SCAN's orbitals and lattice and among 6×6×6 k-points, and warned that its gap or screening isn't converged. Each relaxed cell was searched for lower electronic states, with an open shell's net spin held. A strained one starts from the unstrained structure and magnetic order, so another form may come lower under strain. Dipoles come from the stress less the perfect supercell's, averaged over the defect's own symmetry. Charged formation energies have Kumagai and Oba's correction, with r²SCAN's static permittivity and its slope in the strain. Their dipoles take the band edge's own slope, in place of the program's estimated offset.", "known_error": "Against measurements, and as a share of their mean size, HSE06 missed the volumes of 12 dopants in Si, Ge, GaAs and diamond by 20% on average, the pressure shifts of 16 levels in Si, Ge, GaAs and InP by 19%, and the traceless dipoles of 6 defects in Si and diamond by 26%, with every clear sign right. Most of those levels' shifts are largely the band's own. No other host was checked, and so no oxide or nitride.", "definitions": "Strain and stress are positive in tension. The conventional cell's a lies along x and its b in the plane of x and y, and tensors are listed as xx, yy, zz, yz, xz and xy. The elastic dipole is minus the formation energy's slope in the strain, with the atoms' chemical potentials fixed. The relaxation volume is that energy's slope in the pressure, where 1 Å³ is 6.24 meV/GPa. It's the crystal's change of volume at a fixed number of sites. An atom's listed neighbours are only its nearest, and may leave out bonds that are over about a tenth longer. A charged defect's values depend on where its electrons go, and have the Fermi level tied to the valence band's top unless they name the conduction band. Where a strain splits either edge, dipoles and slopes take its mean, while the series takes the highest valence state and the lowest conduction one. Under biaxial strain the crystal is a film on the named plane with a free face, and under uniaxial stress a bar along the named direction with free sides, both by linear elasticity. Slopes are for the printed orientation under each equivalent plane or direction. The series takes at each sign the one that lowers the energy most, as if the defect could turn. Each charge is oriented and turned by itself, so the difference of two charges' printed slopes needn't be a level's.", "notes": ["At the charge +1: Another spin lay close in the search, so the spin is uncertain.", "By the search it can also take the charge +2, at which it wasn't strained."], "host_crystal": {"space_group": "F-43m", "a_b_c_Å": {"HSE06": [5.684, 5.684, 5.684], "DD-r²SCAN": [5.658, 5.658, 5.658], "r²SCAN": [5.668, 5.668, 5.668]}, "volume_per_atom_Å3": {"HSE06": 22.95, "DD-r²SCAN": 22.64, "r²SCAN": 22.76}, "bulk_modulus_GPa": {"HSE06": 72, "DD-r²SCAN": 75, "r²SCAN": 72}, "elastic_constants_in_HSE06_GPa": {"C11": 117, "C12": 50, "C44": 60}, "band_gap_eV": {"HSE06": 1.28, "DD-r²SCAN": 1.4, "r²SCAN": 0.96}, "gap_under_pressure_meV_per_GPa": {"HSE06": 117.0, "DD-r²SCAN": 113.3, "r²SCAN": 110.7, "G₀W₀": 123.9}, "dipole_to_add_per_unit_charge_for_the_conduction_band_in_HSE06_eV": [8.4, 8.4, 8.4, 0.0, 0.0, 0.0]}, "states": [{"charge": 1, "net_spin_μB": 0, "structure_in_HSE06": {"point_group_within_0.04_Å": "m", "in_words": "One Ir lies between the sites, with 1 Ga at 2.37 Å, 2 As at 2.39 Å, 1 As at 2.60 Å and 2 Ga at 2.68 Å. The host's other largest moves are As by 0.31 Å and As by 0.31 Å.", "nearest_atoms_Å": ["Ir 0.00 0.00 0.00", "Ga -2.30 -0.41 -0.41", "As -0.43 -2.08 1.09", "As -0.43 1.09 -2.08", "As 2.25 0.91 0.91", "Ga 0.78 -0.45 2.53", "Ga 0.78 2.52 -0.45"]}, "Bader_charges_and_volumes_in_HSE06": "Ir -0.62 e and 23.4 Å³; the perfect host's As -0.82 e and 29.4 Å³; the perfect host's Ga +0.82 e and 16.5 Å³", "elastic_dipole_eV": {"HSE06": [11.6, 7.2, 7.2, 2.6, -2.7, -2.7], "DD-r²SCAN": [12.3, 7.7, 7.7, 2.8, -2.8, -2.8], "r²SCAN": [12.1, 7.6, 7.6, 2.9, -2.7, -2.7]}, "relaxation_volume_Å3": {"HSE06": 19.3, "DD-r²SCAN": 19.8, "r²SCAN": 20.2}, "relaxation_volume_with_the_Fermi_level_at_the_conduction_band_Å3": {"HSE06": 38.1, "DD-r²SCAN": 37.9, "r²SCAN": 37.9}, "slopes_of_the_formation_energy": {"meV_per_%_of_biaxial_strain": {"(0 0 1), (0 1 0)": {"HSE06": -127, "DD-r²SCAN": -134, "r²SCAN": -132}, "(1 0 0)": {"HSE06": -45, "DD-r²SCAN": -50, "r²SCAN": -49}}, "meV_per_%_of_strain_under_uniaxial_stress": {"[1 1 0], [1 0 1]": {"HSE06": -35, "DD-r²SCAN": -38, "r²SCAN": -38}, "[1 -1 0], [1 0 -1]": {"HSE06": -89, "DD-r²SCAN": -94, "r²SCAN": -92}, "[0 1 1]": {"HSE06": -49, "DD-r²SCAN": -52, "r²SCAN": -54}, "[0 1 -1]": {"HSE06": 4, "DD-r²SCAN": 4, "r²SCAN": 6}}}}, {"charge": 0, "net_spin_μB": 1, "structure_in_HSE06": {"point_group_within_0.04_Å": "1", "in_words": "One Ir lies between the sites, with 1 As at 2.31 Å, 2 Ga at 2.37 to 2.47 Å, 2 As at 2.52 to 2.65 Å and 1 Ga at 2.77 Å. The host's other largest moves are As by 0.35 Å. The largest moments, in μB, are 0.34 on Ir and 0.31 on As.", "nearest_atoms_Å": ["Ir 0.00 0.00 0.00", "As 0.52 2.08 0.88", "Ga 2.25 0.26 -0.70", "Ga -0.84 0.25 2.31", "As 0.53 -1.16 -2.18", "As -2.30 -1.09 0.74", "Ga -0.80 -2.57 -0.64"]}, "Bader_charges_and_volumes_in_HSE06": "Ir -0.69 e and 23.4 Å³", "elastic_dipole_eV": {"HSE06": [9.1, 8.4, 7.0, -1.3, 2.2, -1.4], "DD-r²SCAN": [9.3, 9.1, 7.7, -1.3, 2.3, -1.5], "r²SCAN": [10.8, 7.2, 7.2, -1.7, 1.7, -1.7]}, "relaxation_volume_Å3": {"HSE06": 18.1, "DD-r²SCAN": 18.6, "r²SCAN": 18.6}, "slopes_of_the_formation_energy": {"meV_per_%_of_biaxial_strain": {"(0 0 1)": {"HSE06": -115, "DD-r²SCAN": -118, "r²SCAN": -118}, "(0 1 0)": {"HSE06": -90, "DD-r²SCAN": -93, "r²SCAN": -118}, "(1 0 0)": {"HSE06": -77, "DD-r²SCAN": -88, "r²SCAN": -53}}, "meV_per_%_of_strain_under_uniaxial_stress": {"[1 1 0]": {"HSE06": -42, "DD-r²SCAN": -43, "r²SCAN": -41}, "[1 -1 0]": {"HSE06": -71, "DD-r²SCAN": -74, "r²SCAN": -75}, "[1 0 -1]": {"HSE06": -21, "DD-r²SCAN": -22, "r²SCAN": -41}, "[0 1 1]": {"HSE06": -25, "DD-r²SCAN": -29, "r²SCAN": -8}, "[0 1 -1]": {"HSE06": -50, "DD-r²SCAN": -57, "r²SCAN": -43}, "[1 0 1]": {"HSE06": -67, "DD-r²SCAN": -69, "r²SCAN": -75}}}}, {"charge": -1, "net_spin_μB": 0, "structure_in_HSE06": {"point_group_within_0.04_Å": "1", "in_words": "One Ir lies between the sites, with 1 Ga at 2.39 Å, 2 As at 2.45 to 2.47 Å, 3 Ga at 2.55 to 2.61 Å and 1 As at 2.67 Å. The host's other largest moves are Ga by 1.06 Å.", "nearest_atoms_Å": ["Ir 0.00 0.00 0.00", "Ga 2.14 0.74 -0.75", "As 0.47 -0.84 -2.25", "As 0.44 2.26 0.89", "Ga -0.99 -2.25 -0.69", "Ga 1.36 -1.51 1.54", "Ga -1.01 0.74 2.29", "As -2.45 -0.72 0.79"]}, "Bader_charges_and_volumes_in_HSE06": "Ir -0.81 e and 21.7 Å³", "elastic_dipole_eV": {"HSE06": [9.0, 6.9, 7.0, 0.0, 0.1, -1.0], "DD-r²SCAN": [9.8, 7.6, 7.6, -0.1, 0.6, -0.6], "r²SCAN": [9.8, 7.4, 7.5, -0.2, 0.2, -0.8]}, "relaxation_volume_Å3": {"HSE06": 17.0, "DD-r²SCAN": 17.7, "r²SCAN": 18.3}, "relaxation_volume_with_the_Fermi_level_at_the_conduction_band_Å3": {"HSE06": -1.7, "DD-r²SCAN": -0.4, "r²SCAN": 0.5}, "slopes_of_the_formation_energy": {"meV_per_%_of_biaxial_strain": {"(0 0 1)": {"HSE06": -99, "DD-r²SCAN": -109, "r²SCAN": -108}, "(0 1 0)": {"HSE06": -102, "DD-r²SCAN": -109, "r²SCAN": -110}, "(1 0 0)": {"HSE06": -62, "DD-r²SCAN": -67, "r²SCAN": -65}}, "meV_per_%_of_strain_under_uniaxial_stress": {"[1 1 0]": {"HSE06": -38, "DD-r²SCAN": -48, "r²SCAN": -46}, "[1 -1 0]": {"HSE06": -59, "DD-r²SCAN": -59, "r²SCAN": -61}, "[1 0 -1]": {"HSE06": -49, "DD-r²SCAN": -48, "r²SCAN": -52}, "[0 1 1], [0 1 -1]": {"HSE06": -30, "DD-r²SCAN": -33, "r²SCAN": -32}, "[1 0 1]": {"HSE06": -51, "DD-r²SCAN": -59, "r²SCAN": -57}}}}], "levels": [{"transition": "(+1/0)", "above_the_valence_band_eV": {"HSE06": 0.48, "DD-r²SCAN": 0.46, "r²SCAN": 0.32}, "growth_of_its_distance_from_the_valence_band_meV_per_GPa": {"HSE06": -7, "DD-r²SCAN": -7, "r²SCAN": -10}, "growth_of_its_distance_from_the_conduction_band_meV_per_GPa": {"HSE06": 124, "DD-r²SCAN": 121, "r²SCAN": 120}}, {"transition": "(0/-1)", "above_the_valence_band_eV": {"HSE06": 1.05, "DD-r²SCAN": 1.04, "r²SCAN": 0.8}, "growth_of_its_distance_from_the_valence_band_meV_per_GPa": {"HSE06": -7, "DD-r²SCAN": -5, "r²SCAN": -2}, "growth_of_its_distance_from_the_conduction_band_meV_per_GPa": {"HSE06": 124, "DD-r²SCAN": 119, "r²SCAN": 113}}], "agreement_of_the_methods": "Each of the defect's volumes and slopes has 3 methods. Of the 31 that aren't close to zero, they differ on the sign of 1 (the volume of the charge -1 at the conduction band), and their range is a median 8% of the largest size. They agree on the order of the charges' volumes.", "series_in_HSE06": {"hydrostatic_pressure": {"volume_change_%": [-1.5, 0.0, 1.5], "pressure_GPa": [1.12, 0.0, -1.04], "band_gap_eV": [1.413, 1.285, 1.158], "charge_+1": {"change_in_formation_energy_meV": [132, 0, -126], "the_same_at_the_conduction_band_meV": [260, 0, -253], "mean_distance_from_Ir_to_its_1_nearest_Ga_Å": [2.366, 2.368, 2.368]}, "charge_0": {"change_in_formation_energy_meV": [124, 0, -120], "mean_distance_from_Ir_to_its_2_nearest_As_Å": [2.417, 2.419, 2.422]}, "charge_-1": {"change_in_formation_energy_meV": [116, 0, -116], "mean_distance_from_Ir_to_its_4_nearest_Ga_Å": [2.515, 2.525, 2.532]}, "(+1/0)_above_the_valence_band_eV": [0.477, 0.485, 0.491], "(0/-1)_above_the_valence_band_eV": [1.041, 1.05, 1.054]}, "biaxial_strain_on_(0 0 1)_unless_another_is_named": {"strain_%": [-2.0, -1.0, 0.0, 1.0, 2.0], "stress_GPa": [-2.67, -1.29, 0.0, 1.2, 2.32], "volume_change_per_unit_strain": 1.15, "band_gap_eV": [1.392, 1.342, 1.285, 1.114, 0.947], "rise_of_the_valence_top_beyond_its_mean_slope_meV": [82, 39, 0, 72, 141], "what_spin–orbit_coupling_would_add_to_that_rise_meV": [1, 1, 0, -29, -48], "charge_+1": {"plane": ["(1 0 0)", "(1 0 0)", null, "(0 0 1)", "(0 0 1)"], "change_in_formation_energy_meV": [164, 82, 0, -62, -140], "the_same_at_the_conduction_band_meV": [271, 139, 0, -233, -477], "mean_distance_from_Ir_to_its_1_nearest_Ga_Å": [2.369, 2.368, 2.368, 2.366, 2.369]}, "charge_0": {"plane": ["(1 0 0)", "(1 0 0)", null, "(0 0 1)", "(0 0 1)"], "change_in_formation_energy_meV": [97, 51, 0, -121, -250], "mean_distance_from_Ir_to_its_2_nearest_As_Å": [2.392, 2.398, 2.419, 2.403, 2.397]}, "charge_-1": {"plane": ["(1 0 0)", "(1 0 0)", null, "(0 1 0)", "(0 1 0)"], "change_in_formation_energy_meV": [30, 20, 0, -182, -375], "mean_distance_from_Ir_to_its_4_nearest_Ga_Å": [2.524, 2.524, 2.525, 2.543, 2.563]}, "(+1/0)_above_the_valence_band_eV": [0.418, 0.454, 0.485, 0.426, 0.374], "(0/-1)_above_the_valence_band_eV": [0.983, 1.018, 1.05, 0.988, 0.924]}, "uniaxial_stress_along_[1 1 0]_unless_another_is_named": {"strain_%": [-1.0, 0.0, 1.0], "stress_GPa": [-1.25, 0.0, 1.19], "volume_change_per_unit_strain": 0.56, "band_gap_eV": [1.27, 1.285, 1.2], "rise_of_the_valence_top_beyond_its_mean_slope_meV": [59, 0, 34], "what_spin–orbit_coupling_would_add_to_that_rise_meV": [-24, 0, -7], "charge_+1": {"direction": ["[0 1 -1]", null, "[1 -1 0]"], "change_in_formation_energy_meV": [52, 0, -58], "the_same_at_the_conduction_band_meV": [37, 0, -143], "mean_distance_from_Ir_to_its_1_nearest_Ga_Å": [2.371, 2.368, 2.367]}, "charge_0": {"direction": ["[1 0 -1]", null, "[1 -1 0]"], "change_in_formation_energy_meV": [16, 0, -74], "mean_distance_from_Ir_to_its_2_nearest_As_Å": [2.442, 2.419, 2.411]}, "charge_-1": {"direction": ["[0 1 1]", null, "[1 -1 0]"], "change_in_formation_energy_meV": [-32, 0, -112], "mean_distance_from_Ir_to_its_4_nearest_Ga_Å": [2.522, 2.525, 2.567]}, "(+1/0)_above_the_valence_band_eV": [0.449, 0.485, 0.469], "(0/-1)_above_the_valence_band_eV": [1.002, 1.05, 1.012]}}, "run_times": ["r²SCAN relaxation and search for lower states of the perfect supercell, in the DFT code (256 atoms): 332 s on 32 vCPUs (AMD EPYC).", "r²SCAN relaxation, in the DFT code, 2 runs (257 atoms): 401 to 581 s each on 32 vCPUs (AMD EPYC 9755).", "HSE06 relaxation and search for lower states of the perfect supercell, in the DFT code (256 atoms): 90 s on one H200.", "HSE06 relaxation, in the DFT code, 2 runs (257 atoms): 36 to 47 s each on one H100.", "HSE06 relaxation and search for lower states, in the DFT code, 4 runs (257 atoms): 122 to 240 s each on one H100.", "HSE06 relaxations and searches for lower states under strain of the perfect supercell, in the DFT code, 8 runs (256 atoms): 166 to 315 s each on one H200.", "HSE06 relaxations and searches for lower states under strain, in the DFT code, 3 runs (257 atoms): 893 to 1,021 s each on one H100.", "DD-r²SCAN relaxation and search for lower states of the perfect supercell, in the DFT code (256 atoms): 180 s on one H100.", "DD-r²SCAN relaxation and search for lower states, in the DFT code, 3 runs (257 atoms): 230 to 328 s each on one H100.", "r²SCAN relaxation and search for lower states, in the DFT code, 3 runs (257 atoms): 1,390 to 2,286 s each on 32 vCPUs (AMD EPYC 9755, Intel Xeon 6975P-C)."]}